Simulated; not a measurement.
{"material": "P6₃mc InN(10-10) on Fm-3m SrO(100)", "family": "junctions of semiconductors and insulators", "design": {"substrate": "SrO", "film": "InN", "fit": 1}, "method": "One abrupt interface between two stoichiometric slabs in vacuum, at 0 K, with the film strained to the substrate. Indices are on the axes of each space group's standard setting. Each crystal was relaxed beforehand in r²SCAN+rVV10 in VASP. The learned potential PET-MAD ranked its faces and endings, and with D3 chose the arrangement, and but for magnetic metals and some other magnets set the film's thinning and inner displacements and each slab's far face, which DFT holds as they are. r²SCAN+rVV10 in our DFT code (PAW, 480 eV, dipole correction) relaxed up to 6 Å on each side of the interface, and the same atoms of each slab alone, for up to three pairs of endings. The values are those of the pair with the highest work of separation less the cost of its two cuts, which is the potential's less what the bare slabs gain in DFT. Band edges are those of the unstrained bulk crystals in HSE06, plus any spin–orbit shift from r²SCAN in VASP, lined up by the atoms' potentials in each slab's middle, and followed to the interface along any field there.", "check_against_measurements": {"summary": "The valence offsets were compared with published measurements on 103 pairs, whatever face was measured, and the conduction offsets on 40, many of them derived from measured gaps. They were 0.91 and 0.93 eV off (root mean square). Half of the valence offsets were within 0.38 eV, but 19 missed by over 1 eV, and the worst by 3.9 eV. Sorted afterwards, those with a face that is said to be made neutral by a partly filled plane, or with a warning of a field, did no better than predicting no change, and those with a gap of over 6 eV were about 1.2 eV off. The work and the dipole are unchecked. About a fifth of the library was added after this comparison: most of its magnets, ordered alloys and semimetals, every crystal of over 24 atoms, and those with Pr, Nd or a noble gas.", "properties": {"valence offset": {"bar": "missed, with a mean error in a change of 0.92 eV, against a bar of 0.35 and 1.76 for predicting no change", "least_change_taken_as_resolved": "0.95 eV"}, "conduction offset": {"bar": "missed, with a mean error in a change of 0.70 eV, against a bar of 0.35 and 1.42 for predicting no change", "least_change_taken_as_resolved": "0.95 eV"}}}, "known_limit": "Our DFT code often warns that a k-mesh, which is shifted off Γ, lacks the crystal's symmetry. For 107 bulk crystals with that warning, the HSE06 gaps were within 0.1 eV of VASP's. Its effect on the slabs is untested.", "warnings": ["Nothing tests how far the two crystals would react in time, or whether this interface could be grown. Other faces, endings or oxygen contents can give very different values."], "caution": "Some of these results are doubtful; see the notes after them.", "substrate": {"formula": "SrO", "space_group": "Fm-3m", "lattice_lengths_A": [5.149, 5.149, 5.149], "face": "(100)", "cells_in_the_ending": 1, "outer_planes_before_relaxing": "SrO, SrO at 2.6 Å", "on_the_relaxed_bare_face": "each element's outermost atom lies at a depth of 0.0 Å for Sr and 0.1 Å for O", "hse06_gap_eV": 4.77, "r2scan_rvv10_gap_without_spin_orbit_coupling_eV": 3.75, "spin_orbit_coupling_included": true, "bare_ionisation_energy_eV": 4.81, "bare_electron_affinity_eV": 0.04}, "film": {"formula": "InN", "space_group": "P6_3mc", "lattice_lengths_A": [3.54, 3.54, 5.723], "face": "(10-10)", "cells_in_the_ending": 1, "outer_planes_before_relaxing": "InN, InN at 1.0 Å", "on_the_relaxed_bare_face": "each element's outermost atom lies at a depth of 0.0 Å for N and 0.2 Å for In", "note": "The lattice lengths are the unstrained crystal's, and the bare levels the strained film's.", "hse06_gap_eV": 0.68, "r2scan_rvv10_gap_without_spin_orbit_coupling_eV": 0.04, "spin_orbit_coupling_included": true, "bare_ionisation_energy_eV": 5.79, "bare_electron_affinity_eV": 5.11}, "fit": "2 cells of InN(10-10) on 3 of SrO(100), with [1-210] along [011], in 39.8 Å² and 106 atoms; the film is strained by +2.8% and −4.6% in the plane and +0.7% along its normal", "values": {"valence_offset_eV": 1.16, "conduction_offset_eV": -2.93, "work_of_separation_J_per_m2": 1.23, "shortest_distance_across_A": 2.24, "interface_dipole_eV": 2.14, "alignment": "straddling (type I), with the lower conduction edge in InN and the higher valence edge in InN"}, "standard_errors": {}, "definitions": {"valence_offset_eV": "The film's valence edge less the substrate's.", "conduction_offset_eV": "The film's conduction edge less the substrate's.", "work_of_separation_J_per_m2": "The energy to part the interface into two relaxed slabs, with the film still strained.", "shortest_distance_across_A": "The shortest distance between an atom of the substrate and one of the film.", "interface_dipole_eV": "How far joining raises the film's levels against the substrate's, from where a common vacuum level puts them."}, "search": ["the learned potential PET-MAD, with D3's dispersion, relaxed 32 placings, and has a work of separation of 1.18 J/m² for this one", "SrO ends, before relaxing and in one cell of its face, in SrO, SrO at 2.6 Å", "InN ends, before relaxing and in one cell of its face, in InN, InN at 1.0 Å"], "other_endings": [], "bonding": "shortest distance across 2.24 Å (In–O, the film's atom first); contacts within 1.17 times their covalent radii and 0.7 Å of both atoms' shortest: In–O 5.0 per nm² at 2.24 Å, N–Sr 10.1 per nm² at 2.84–3.00 Å, In–Sr 7.5 per nm² at 3.28–3.86 Å", "structure": {"cell_A": [[3.641, 0.0, 0.0], [0.0, 10.922, 0.0], [0.0, 0.0, 53.76]], "symbols": "Sr O Sr O Sr O Sr O Sr O Sr O Sr O Sr O Sr O Sr O Sr O Sr O Sr O Sr O Sr O Sr O Sr O Sr O Sr O Sr O Sr O In N In N In N In N In N In N In N In N In N In N In N In N In N In N In N In N In N In N In N In N In N In N In N In N In N In N In N In N In N In N In N In N", "substrate_atoms": 42, "positions_from_the_learned_potential_A": [[3.64, 0.0, 6.69], [1.82, 1.82, 6.76], [1.82, 1.82, 9.24], [3.64, 0.0, 9.24], [0.0, 0.0, 11.82], [1.82, 1.82, 11.82], [1.82, 1.82, 14.4], [0.0, 0.0, 14.4], [0.0, 0.0, 16.97], [1.82, 1.82, 16.97], [1.83, 1.78, 19.42], [0.0, 10.87, 19.54], [0.0, 0.27, 22.22], [1.82, 1.88, 21.7], [3.64, 3.64, 6.69], [1.82, 5.46, 6.76], [1.82, 5.46, 9.24], [3.64, 3.64, 9.24], [-0.0, 3.64, 11.82], [1.82, 5.46, 11.82], [1.82, 5.46, 14.4], [-0.0, 3.64, 14.4], [-0.0, 3.64, 16.97], [1.82, 5.46, 16.97], [1.82, 5.47, 19.61], [0.0, 3.7, 19.48], [0.0, 3.47, 21.97], [1.83, 5.2, 22.24], [3.64, 7.28, 6.69], [1.82, 9.1, 6.76], [1.82, 9.1, 9.24], [3.64, 7.28, 9.24], [-0.0, 7.28, 11.82], [1.82, 9.1, 11.82], [1.82, 9.1, 14.4], [-0.0, 7.28, 14.4], [-0.0, 7.28, 16.97], [1.82, 9.1, 16.97], [1.82, 9.12, 19.7], [0.0, 7.28, 19.77], [0.01, 7.28, 22.46], [1.82, 9.22, 22.37], [1.83, 1.87, 46.82], [1.83, 9.36, 47.07], [0.01, 9.9, 46.13], [0.01, 1.12, 46.06], [0.01, 1.74, 43.94], [0.01, 9.35, 43.99], [1.83, 9.9, 42.99], [1.83, 1.14, 42.99], [1.83, 1.72, 40.91], [1.83, 9.34, 40.91], [0.01, 9.91, 39.9], [0.01, 1.15, 39.9], [0.01, 1.72, 37.83], [0.01, 9.34, 37.82], [1.83, 9.91, 36.81], [1.83, 1.15, 36.82], [1.83, 1.72, 34.74], [1.83, 9.34, 34.73], [0.01, 9.91, 33.73], [0.01, 1.15, 33.73], [0.01, 1.72, 31.65], [0.01, 9.34, 31.65], [1.83, 9.91, 30.64], [1.83, 1.15, 30.65], [1.83, 1.74, 28.57], [1.83, 9.35, 28.56], [0.01, 10.02, 27.59], [0.01, 1.25, 27.53], [0.01, 1.65, 25.38], [0.01, 9.34, 25.56], [1.83, 9.72, 24.55], [1.83, 0.93, 24.47], [1.83, 7.33, 46.82], [1.83, 3.9, 47.07], [0.01, 4.44, 46.13], [0.01, 6.58, 46.06], [0.01, 7.2, 43.94], [0.01, 3.88, 43.99], [1.83, 4.44, 42.99], [1.83, 6.6, 42.99], [1.83, 7.18, 40.91], [1.83, 3.88, 40.91], [0.01, 4.45, 39.9], [0.01, 6.61, 39.9], [0.01, 7.18, 37.83], [0.01, 3.88, 37.82], [1.83, 4.45, 36.81], [1.83, 6.61, 36.82], [1.83, 7.18, 34.74], [1.83, 3.88, 34.73], [0.01, 4.45, 33.73], [0.01, 6.61, 33.73], [0.01, 7.18, 31.65], [0.01, 3.88, 31.65], [1.83, 4.45, 30.64], [1.83, 6.61, 30.65], [1.83, 7.19, 28.61], [1.83, 3.89, 28.52], [0.01, 4.37, 27.48], [0.01, 6.52, 27.7], [0.01, 7.23, 25.73], [0.01, 3.91, 25.24], [1.83, 4.81, 24.45], [1.83, 6.93, 24.6]], "relaxed_positions_A": [[3.64, 0.0, 6.69], [1.82, 1.82, 6.76], [1.82, 1.82, 9.24], [3.64, 0.0, 9.24], [0.0, 0.0, 11.82], [1.82, 1.82, 11.82], [1.82, 1.82, 14.4], [0.0, 0.0, 14.4], [0.0, 0.0, 16.97], [1.82, 1.82, 16.97], [1.82, 1.78, 19.41], [0.0, 10.87, 19.55], [0.0, 0.25, 22.21], [1.82, 1.88, 21.7], [3.64, 3.64, 6.69], [1.82, 5.46, 6.76], [1.82, 5.46, 9.24], [3.64, 3.64, 9.24], [0.0, 3.64, 11.82], [1.82, 5.46, 11.82], [1.82, 5.46, 14.4], [0.0, 3.64, 14.4], [0.0, 3.64, 16.97], [1.82, 5.46, 16.97], [1.82, 5.46, 19.61], [0.0, 3.7, 19.48], [0.0, 3.47, 21.97], [1.82, 5.19, 22.24], [3.64, 7.28, 6.69], [1.82, 9.1, 6.76], [1.82, 9.1, 9.24], [3.64, 7.28, 9.24], [0.0, 7.28, 11.82], [1.82, 9.1, 11.82], [1.82, 9.1, 14.4], [0.0, 7.28, 14.4], [0.0, 7.28, 16.97], [1.82, 9.1, 16.97], [1.82, 9.11, 19.69], [0.0, 7.28, 19.78], [0.0, 7.28, 22.45], [1.82, 9.23, 22.37], [1.83, 1.88, 46.82], [1.83, 9.37, 47.07], [0.01, 9.91, 46.13], [0.01, 1.13, 46.06], [0.01, 1.74, 43.94], [0.01, 9.35, 43.99], [1.83, 9.91, 42.99], [1.83, 1.15, 42.99], [1.83, 1.73, 40.91], [1.83, 9.35, 40.91], [0.01, 9.92, 39.9], [0.01, 1.15, 39.91], [0.01, 1.73, 37.83], [0.01, 9.35, 37.82], [1.83, 9.92, 36.81], [1.83, 1.15, 36.82], [1.83, 1.73, 34.74], [1.83, 9.35, 34.74], [0.01, 9.92, 33.73], [0.01, 1.15, 33.73], [0.01, 1.73, 31.65], [0.01, 9.35, 31.65], [1.83, 9.92, 30.64], [1.83, 1.15, 30.65], [1.83, 1.74, 28.57], [1.83, 9.36, 28.56], [0.01, 10.02, 27.58], [0.01, 1.25, 27.54], [0.01, 1.67, 25.38], [0.01, 9.34, 25.55], [1.83, 9.74, 24.55], [1.83, 0.96, 24.48], [1.83, 7.34, 46.82], [1.83, 3.91, 47.07], [0.01, 4.45, 46.13], [0.01, 6.59, 46.06], [0.01, 7.21, 43.94], [0.01, 3.89, 43.99], [1.83, 4.45, 42.99], [1.83, 6.61, 42.99], [1.83, 7.19, 40.91], [1.83, 3.89, 40.91], [0.01, 4.46, 39.9], [0.01, 6.62, 39.91], [0.01, 7.19, 37.83], [0.01, 3.89, 37.82], [1.83, 4.46, 36.81], [1.83, 6.62, 36.82], [1.83, 7.19, 34.74], [1.83, 3.89, 34.74], [0.01, 4.46, 33.73], [0.01, 6.62, 33.73], [0.01, 7.19, 31.65], [0.01, 3.89, 31.65], [1.83, 4.46, 30.64], [1.83, 6.62, 30.65], [1.83, 7.19, 28.61], [1.83, 3.89, 28.53], [0.01, 4.38, 27.48], [0.01, 6.53, 27.7], [0.01, 7.23, 25.72], [0.01, 3.92, 25.25], [1.83, 4.81, 24.45], [1.83, 6.93, 24.6]], "largest_force_eV_per_A": 0.052}, "notes_on_the_results": {"warnings": ["r²SCAN all but closes InN's gap, so its edges are less sure."]}, "run_times": ["structure search with the learned potential PET-MAD and D3 (106 atoms): 241 s on 16 vCPUs (AMD EPYC).", "r²SCAN+rVV10 potentials and edges of a bulk crystal in our DFT code, 2 runs (2 to 4 atoms): 4 to 6 s each on 16 vCPUs (AMD EPYC, Intel Xeon).", "HSE06 band edges of a bulk crystal in our DFT code, 2 runs (2 to 4 atoms): 6 s each on 16 vCPUs (AMD EPYC, Intel Xeon).", "r²SCAN+rVV10 relaxation of a slab in our DFT code, 3 runs (42 to 106 atoms): 74 to 336 s each on 16 vCPUs (Intel Xeon).", "r²SCAN+rVV10 single point of a slab in our DFT code, 3 runs (42 to 106 atoms): 11 to 113 s each on 16 vCPUs (AMD EPYC, Intel Xeon)."]}